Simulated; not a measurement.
{"formula": "YRhTeO6", "space_group": "P-31c", "property": "Bader charges", "method": {"name": "r²SCAN, with Bader's analysis of the density", "program": "our DFT code", "known_error": "In our tests on over 100 crystals, our DFT code's and VASP's mean charges of an element differed by 0.01 e in the median, and by about 0.3 e at most, in perchlorates, where our DFT code's match a calculation with all the electrons."}, "notes": ["A Bader charge is not an oxidation state: in a salt it's usually smaller, and in an alloy it also counts how the atoms share the space.", "Our own script averages the atoms' charges, and gives any maximum of the density on a bond between two like atoms of a non-metal or metalloid to those atoms.", "The values leave out spin–orbit coupling.", "The remaining notes are on the crystal's structure and ground state.", "In our tests on compounds of Rh, Ir, Pd, Pt or Au with oxygen or a halogen, the gap in r²SCAN was typically 30 to 50% narrower than HSE06's, which may itself be too wide."], "values": {"mean_charges_e": {"Y": 2.35, "Rh": 1.42, "Te": 3.38, "O": -1.19}, "mean_basin_volumes_Å3": {"Y": 12.9, "Rh": 11.9, "Te": 8.6, "O": 13.2}}, "structure": {"cell": {"a": 5.188, "c": 9.68}, "sites": [["Y", "2b", 0, 0, 0], ["Rh", "2c", "1/3", "2/3", 0.25], ["Te", "2d", "2/3", "1/3", 0.25], ["O", "12i", 0.0137, 0.3637, 0.6392]], "relaxed_in": "r²SCAN", "starting_structure": "a guess, made by putting other elements into another crystal's structure, and relaxing or resizing it with learned potentials"}, "ground_state": {"method": "r²SCAN", "program": "our DFT code", "energy_above_hull_meV_per_atom": 0, "magnetic_order": "none"}, "run_times": {"this_property": ["Our DFT code, r²SCAN single point with Bader charges (18 atoms, 196 k-points): 25 s on 4 vCPUs (AMD EPYC)."]}}